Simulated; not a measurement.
{"series": "Pairs of an interstitial H with a defect on a site of N in wurtzite AlN, at the charge 0", "what_changes": "the partner", "about": "These values are gathered from the members' own records, and the series may have further members that aren't given here. A pair of members is compared in the methods that have both. The methods disagree on it if two put it in opposite orders, each by more than any stated margin, and it's otherwise too close to tell if one is within that margin. Signs are counted likewise. A percentage is null where the mean size is within the margin. Agreement between methods doesn't show that they're right.", "quantities": [{"quantity": "the relaxation volume, in Å³", "methods_and_checks": ["Plane-wave PAW DFT, from supercells' stresses, with each method on its own lattice. Against measurements, and as a share of their mean size, HSE06 missed the volumes of 12 dopants in Si, Ge, GaAs and diamond by 20% on average, the pressure shifts of 16 levels in Si, Ge, GaAs and InP by 19%, and the traceless dipoles of 6 defects in Si and diamond by 26%, with every clear sign right. Most of those levels' shifts are largely the band's own. No other host was checked, and so no oxide or nitride."], "members": [{"member": "C on a site of N", "HSE06": 4.8, "DD-r²SCAN": 4.8, "r²SCAN": 4.9}, {"member": "O on a site of N", "HSE06": 2.3, "DD-r²SCAN": 2.2, "r²SCAN": 2.4}, {"member": "a vacancy of N", "HSE06": 1.6, "DD-r²SCAN": 1.7, "r²SCAN": 1.7}], "agreement": {"margin": 0.7, "all methods": {"on_each_member's_sign": {"agree": 3, "disagree": 0}, "on_each_pair's_order": {"agree": 2, "disagree": 0, "too_close_to_tell": 1}}, "DD-r²SCAN against HSE06": {"on_each_member's_sign": {"agree": 3, "disagree": 0}, "on_each_pair's_order": {"agree": 2, "disagree": 0, "too_close_to_tell": 1}, "mean_difference": 0.0, "mean_absolute_difference_as_percent_of_the_mean_size": 2.3, "mean_absolute_difference_in_changes_between_members_as_percent_of_their_mean_size": 6.2}, "r²SCAN against HSE06": {"on_each_member's_sign": {"agree": 3, "disagree": 0}, "on_each_pair's_order": {"agree": 2, "disagree": 0, "too_close_to_tell": 1}, "mean_difference": 0.1, "mean_absolute_difference_as_percent_of_the_mean_size": 3.4, "mean_absolute_difference_in_changes_between_members_as_percent_of_their_mean_size": 0.0}}}]}